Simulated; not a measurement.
{"material": "P6₃/mmc PdTe(10-10) on P4₂/mnm RuIn₃(101)", "family": "metals on semiconductors and insulators", "design": {"substrate": "RuIn3", "film": "PdTe", "fit": 1}, "method": "One abrupt interface between two stoichiometric slabs in vacuum, at 0 K, with the film strained to the substrate. Indices are on the axes of each space group's standard setting. Each crystal was relaxed beforehand in r²SCAN+rVV10 in VASP. The learned potential PET-MAD ranked its faces and endings, and with D3 chose the arrangement, and but for magnetic metals and some other magnets set the film's thinning and inner displacements and each slab's far face, which DFT holds as they are. r²SCAN+rVV10 in our DFT code (PAW, 480 eV, dipole correction) relaxed up to 6 Å on each side of the interface, and the same atoms of each slab alone, for up to three pairs of endings. The values are those of the pair with the highest work of separation less the cost of its two cuts, which is the potential's less what the bare slabs gain in DFT. Band edges are those of the unstrained bulk crystals in HSE06, plus any spin–orbit shift from r²SCAN in VASP, lined up by the atoms' potentials in each slab's middle, and followed to the interface along any field there.", "check_against_measurements": {"summary": "The barriers were compared with published measurements on 249 pairs, whatever face was measured and with a pair's two barriers related by its measured gap, and were 0.45 eV off for electrons and 0.53 for holes (root mean square), with the largest misses on wide gaps. Their differences between two substrates under one metal beat predicting none, though for electrons only narrowly without the gaps of over 5 eV, but those between two metals on one substrate didn't: they were 0.44 eV off against 0.38, though 70% of those measured at 0.2 eV or more had the right sign. The works were compared with those of 62 pairs, mostly from liquid drops on ceramics or glass and then raised by 28% (the median by which the solid metals' calculated surface energies exceed their liquids' measured surface tensions), and were 0.76 J/m² too high on average, most of all on nitrides, SiC and diamond, and their differences were worse than predicting none (1.04 against 0.54 J/m²). The dipole is unchecked. Where two metals' barriers were calculated to differ by 0.65 eV or more, the measured difference was typically a third of that, so a ranking of metals is the calculation's, and may not hold in real contacts. The 25 electron barriers that were calculated at 0.6 eV or less, with 1.5 eV or more for holes, were 0.5 eV too low on average. About a fifth of the library was added after this comparison: most of its magnets, ordered alloys and semimetals, every crystal of over 24 atoms, and those with Pr, Nd or a noble gas. Eleven electron barriers with those metals, seven of them Cr's, were then 0.77 eV off, or 0.43 without Cr on BN, which was 2.2 eV too low. Three more were stopped unfinished.", "properties": {"electron barrier": {"bar": "missed, with an error in a change of substrate of 0.63 eV, against a bar of 0.40 and 1.31 for predicting no change", "least_change_taken_as_resolved": "0.65 eV"}, "hole barrier": {"bar": "missed, with an error in a change of substrate of 0.80 eV, against a bar of 0.40 and 1.71 for predicting no change", "least_change_taken_as_resolved": "0.8 eV"}}, "failed": {"a barrier's change between two metals on one substrate": "an error of 0.44 eV, against a bar of 0.40 and 0.38 for predicting no change", "work of separation": "an error in a change of 1.04 J/m², against a bar of 0.45 and 0.54 for predicting no change"}}, "known_limit": "Against measurements of liquid metals on crystals with a gap, this method's works of separation did worse than predicting no change. They are those of ideal, clean faces, and can be many times the measured ones, above all on diamond, SiC and nitrides.", "warnings": ["Nothing tests how far the two crystals would react in time, or whether this interface could be grown. Other faces, endings or oxygen contents can give very different values."], "caution": "Some of these results are doubtful; see the notes after them.", "substrate": {"formula": "RuIn3", "space_group": "P4_2/mnm", "lattice_lengths_A": [7.008, 7.008, 7.279], "face": "(101)", "cells_in_the_ending": 1, "outer_planes_before_relaxing": "In, In₂ at 0.5 Å, Ru₂ at 1.7 Å, In₂ at 2.1 Å (the cut goes through a plane of In₂, and leaves it partly filled, with In)", "on_the_relaxed_bare_face": "each element's outermost atom lies at a depth of 0.0 Å for In and 1.5 Å for Ru", "hse06_gap_eV": 0.56, "r2scan_rvv10_gap_without_spin_orbit_coupling_eV": 0.38, "spin_orbit_coupling_included": true, "bare_ionisation_energy_eV": 4.56, "bare_electron_affinity_eV": 4.0}, "film": {"formula": "PdTe", "space_group": "P6_3/mmc", "lattice_lengths_A": [4.17, 4.17, 5.708], "face": "(10-10)", "cells_in_the_ending": 1, "outer_planes_before_relaxing": "Te, Pd₂ at 1.2 Å, Te at 2.4 Å", "on_the_relaxed_bare_face": "each element's outermost atom lies at a depth of 0.0 Å for Te and 1.2 Å for Pd", "note": "The lattice lengths are the unstrained crystal's, and the bare levels the strained film's.", "bare_work_function_eV": 4.98}, "fit": "3 cells of PdTe(10-10) on 1 of RuIn₃(101), with [1-21-3] along [010], in 70.8 Å² and 128 atoms; the film is strained by +1.2% and −2.0% in the plane and +0.8% along its normal", "values": {"electron_barrier_eV": 0.24, "hole_barrier_eV": 0.32, "work_of_separation_J_per_m2": 1.83, "shortest_distance_across_A": 2.59, "interface_dipole_eV": 0.73}, "standard_errors": {}, "definitions": {"electron_barrier_eV": "The substrate's conduction edge less the Fermi level.", "hole_barrier_eV": "The Fermi level less the substrate's valence edge.", "work_of_separation_J_per_m2": "The energy to part the interface into two relaxed slabs, with the film still strained.", "shortest_distance_across_A": "The shortest distance between an atom of the substrate and one of the film.", "interface_dipole_eV": "How far joining raises the film's levels against the substrate's, from where a common vacuum level puts them."}, "search": ["the learned potential PET-MAD, with D3's dispersion, relaxed 48 placings of 3 pairs of endings, and has a work of separation of 1.83 J/m² for this one", "RuIn₃ ends, before relaxing and in one cell of its face, in In, In₂ at 0.5 Å, Ru₂ at 1.7 Å, In₂ at 2.1 Å (the cut goes through a plane of In₂, and leaves it partly filled, with In)", "PdTe ends, before relaxing and in one cell of its face, in Te, Pd₂ at 1.2 Å, Te at 2.4 Å"], "other_endings": ["in the same DFT with RuIn₃ ending in In, In at 0.5 Å, In at 1.1 Å, Ru₂ at 2.3 Å (the cut goes through a plane of In₂, and leaves it partly filled, with In), which ranks 0.06 J/m² behind: electron barrier 0.23 eV, hole barrier 0.33 eV, dipole +0.86 eV and work of separation 1.71 J/m², with a bare ionisation energy of 4.45 eV for RuIn₃ and Pd–In nearest across (its joined cell's furthest atom, of In, moved 2.99 Å; less sure, for states deep in a bare slab's gap and a rearranged joined cell)", "in the same DFT with RuIn₃ ending in In, In₂ at 0.4 Å, Ru₂ at 0.8 Å, In₂ at 2.0 Å (the cut goes through a plane of In₂, and leaves it partly filled, with In), which ranks 0.30 J/m² behind: electron barrier 0.10 eV, hole barrier 0.46 eV, dipole +1.09 eV and work of separation 1.57 J/m², with a bare ionisation energy of 4.35 eV for RuIn₃ and Te–Ru nearest across (its joined cell's furthest atom, of Te, moved 1.10 Å; less sure, for a field in a slab, states deep in a bare slab's gap and the start of a reaction or of mixing)"], "bonding": "shortest distance across 2.59 Å (Pd–In, the film's atom first); contacts within 1.17 times their covalent radii and 0.7 Å of both atoms' shortest: Pd–In 11.3 per nm² at 2.59–3.04 Å, Te–Ru 2.8 per nm² at 2.64–2.73 Å, Pd–Ru 1.4 per nm² at 2.94 Å, Te–In 5.6 per nm² at 3.11–3.26 Å", "structure": {"cell_A": [[7.008, 0.0, 0.0], [0.0, 10.104, 0.0], [0.0, 0.0, 53.76]], "symbols": "In In In Ru Ru In In In In In In Ru Ru In In In In In In Ru Ru In In In In In In Ru Ru In In In In In In Ru Ru In In In In In In Ru Ru In In In In In In Ru Ru In In In In In In Ru Ru In In In In In In Ru Ru In In In In In In Ru Ru In In In Te Pd Pd Te Te Pd Pd Te Te Pd Pd Te Te Pd Pd Te Te Pd Pd Te Te Pd Pd Te Te Pd Pd Te Te Pd Pd Te Te Pd Pd Te Te Pd Pd Te Te Pd Pd Te Te Pd Pd Te", "substrate_atoms": 80, "positions_from_the_learned_potential_A": [[3.63, 2.98, 7.41], [4.43, 6.13, 7.72], [6.03, 0.99, 7.65], [1.07, 0.02, 9.08], [2.44, 4.94, 9.02], [1.06, 2.72, 9.25], [2.29, 7.78, 9.23], [3.54, 0.64, 9.58], [6.98, 5.75, 9.42], [6.0, 8.73, 10.0], [4.6, 3.76, 10.25], [5.91, 1.49, 10.53], [4.61, 6.53, 10.49], [2.35, 5.33, 11.66], [1.09, 0.24, 11.7], [3.52, 8.26, 12.16], [0.01, 3.19, 12.21], [4.59, 1.06, 12.74], [5.92, 6.11, 12.74], [1.09, 4.87, 13.93], [2.41, 9.92, 13.93], [1.09, 7.62, 14.31], [2.42, 2.57, 14.31], [3.5, 5.63, 14.72], [0.0, 0.58, 14.72], [5.92, 3.63, 15.13], [4.59, 8.68, 15.13], [5.92, 6.38, 15.5], [4.6, 1.33, 15.5], [2.42, 0.09, 16.69], [1.09, 5.14, 16.69], [3.5, 3.01, 17.24], [0.0, 8.06, 17.24], [4.59, 5.92, 17.79], [5.92, 0.87, 17.79], [1.09, 9.73, 18.98], [2.41, 4.68, 18.98], [1.09, 2.38, 19.35], [2.42, 7.43, 19.35], [3.5, 0.38, 19.76], [0.0, 5.44, 19.76], [5.92, 8.49, 20.17], [4.59, 3.44, 20.17], [5.92, 1.14, 20.55], [4.6, 6.19, 20.55], [2.42, 4.95, 21.74], [1.09, 10.0, 21.74], [3.5, 7.87, 22.29], [0.0, 2.81, 22.29], [4.59, 0.68, 22.83], [5.92, 5.73, 22.83], [1.09, 4.49, 24.03], [2.41, 9.54, 24.03], [1.09, 7.24, 24.4], [2.42, 2.19, 24.4], [3.5, 5.24, 24.81], [0.0, 0.19, 24.81], [5.92, 3.25, 25.22], [4.59, 8.3, 25.22], [5.92, 6.0, 25.6], [4.6, 0.95, 25.6], [2.42, 9.8, 26.8], [1.1, 4.75, 26.78], [3.47, 2.63, 27.33], [0.05, 7.67, 27.31], [4.58, 5.55, 27.84], [5.94, 0.54, 27.85], [1.1, 9.36, 29.08], [2.4, 4.33, 29.05], [1.05, 2.03, 29.54], [2.52, 7.14, 29.48], [3.45, 0.04, 29.88], [6.99, 4.96, 29.74], [5.84, 8.1, 30.09], [4.39, 3.04, 30.3], [5.85, 0.7, 30.58], [4.68, 5.81, 30.53], [2.35, 5.16, 31.78], [1.04, 9.47, 31.82], [6.41, 2.46, 32.38], [3.72, 5.73, 46.35], [3.75, 3.21, 45.12], [6.03, 4.88, 45.12], [1.38, 4.05, 44.08], [4.89, 4.05, 42.72], [2.55, 4.88, 41.56], [4.9, 6.58, 41.56], [0.22, 5.73, 40.35], [3.73, 5.73, 39.15], [3.8, 3.15, 37.87], [6.09, 4.92, 38.0], [1.5, 4.13, 36.85], [5.03, 4.22, 35.59], [2.63, 4.92, 34.42], [3.74, 7.17, 32.98], [6.34, 5.98, 32.64], [6.06, 2.36, 46.35], [6.08, 9.95, 45.12], [1.36, 1.51, 45.12], [3.72, 0.68, 44.08], [0.22, 0.68, 42.72], [4.88, 1.51, 41.56], [0.23, 3.21, 41.56], [2.56, 2.37, 40.35], [6.06, 2.37, 39.15], [6.02, 9.88, 37.94], [1.36, 1.54, 37.92], [3.63, 0.58, 36.75], [0.16, 0.59, 35.58], [4.9, 1.72, 34.55], [0.35, 3.29, 34.6], [2.58, 2.42, 33.25], [1.39, 9.1, 46.35], [1.41, 6.58, 45.12], [3.69, 8.25, 45.12], [6.06, 7.41, 44.08], [2.55, 7.41, 42.72], [0.21, 8.25, 41.56], [2.56, 9.95, 41.56], [4.9, 9.1, 40.35], [1.39, 9.1, 39.15], [1.32, 6.67, 37.94], [3.68, 8.16, 37.82], [6.0, 7.42, 36.64], [2.34, 7.4, 35.25], [7.01, 8.28, 34.1], [2.45, 9.88, 34.04], [4.96, 9.61, 32.9]], "relaxed_positions_A": [[3.63, 2.98, 7.41], [4.43, 6.13, 7.72], [6.03, 0.99, 7.65], [1.07, 0.02, 9.08], [2.44, 4.94, 9.02], [1.06, 2.72, 9.25], [2.29, 7.78, 9.23], [3.54, 0.64, 9.58], [6.98, 5.75, 9.42], [6.0, 8.73, 10.0], [4.6, 3.76, 10.25], [5.91, 1.49, 10.53], [4.61, 6.53, 10.49], [2.35, 5.33, 11.66], [1.09, 0.24, 11.7], [3.52, 8.26, 12.16], [0.01, 3.19, 12.21], [4.59, 1.06, 12.74], [5.92, 6.11, 12.74], [1.09, 4.87, 13.93], [2.41, 9.92, 13.93], [1.09, 7.62, 14.31], [2.42, 2.57, 14.31], [3.5, 5.63, 14.72], [0.0, 0.58, 14.72], [5.92, 3.63, 15.13], [4.59, 8.68, 15.13], [5.92, 6.38, 15.5], [4.6, 1.33, 15.5], [2.42, 0.09, 16.69], [1.09, 5.14, 16.69], [3.5, 3.01, 17.24], [0.0, 8.06, 17.24], [4.59, 5.92, 17.79], [5.92, 0.87, 17.79], [1.09, 9.73, 18.98], [2.41, 4.68, 18.98], [1.09, 2.38, 19.35], [2.42, 7.43, 19.35], [3.5, 0.38, 19.76], [0.0, 5.44, 19.76], [5.92, 8.49, 20.17], [4.59, 3.44, 20.17], [5.92, 1.14, 20.55], [4.6, 6.19, 20.55], [2.42, 4.95, 21.74], [1.09, 10.0, 21.74], [3.5, 7.87, 22.29], [0.0, 2.81, 22.29], [4.59, 0.68, 22.83], [5.92, 5.73, 22.83], [1.09, 4.49, 24.03], [2.41, 9.54, 24.03], [1.09, 7.24, 24.4], [2.42, 2.19, 24.4], [3.5, 5.24, 24.81], [0.0, 0.19, 24.81], [5.92, 3.25, 25.22], [4.59, 8.3, 25.22], [5.92, 6.0, 25.6], [4.6, 0.95, 25.6], [2.41, 9.81, 26.79], [1.1, 4.75, 26.76], [3.46, 2.62, 27.34], [0.07, 7.67, 27.31], [4.53, 5.55, 27.85], [5.95, 0.52, 27.86], [1.07, 9.35, 29.09], [2.38, 4.32, 29.07], [1.06, 2.0, 29.59], [2.48, 7.13, 29.58], [3.46, 0.04, 29.83], [6.94, 4.94, 29.68], [5.82, 8.06, 30.08], [4.38, 3.0, 30.33], [5.87, 0.65, 30.62], [4.64, 5.77, 30.59], [2.24, 5.06, 31.76], [1.14, 9.33, 31.81], [6.52, 2.51, 32.34], [3.78, 5.75, 46.36], [3.8, 3.23, 45.13], [6.08, 4.9, 45.13], [1.44, 4.07, 44.09], [4.94, 4.07, 42.73], [2.6, 4.9, 41.57], [4.95, 6.6, 41.57], [0.28, 5.76, 40.36], [3.78, 5.75, 39.16], [3.84, 3.18, 37.9], [6.13, 4.94, 37.93], [1.57, 4.16, 36.84], [5.06, 4.09, 35.56], [2.66, 4.83, 34.41], [3.21, 7.47, 32.51], [6.26, 5.81, 32.67], [6.11, 2.38, 46.36], [6.14, 9.97, 45.13], [1.41, 1.53, 45.13], [3.78, 0.7, 44.09], [0.27, 0.7, 42.73], [4.94, 1.53, 41.57], [0.28, 3.23, 41.57], [2.62, 2.39, 40.36], [6.12, 2.39, 39.16], [6.1, 9.93, 37.94], [1.41, 1.56, 37.9], [3.69, 0.59, 36.78], [0.26, 0.51, 35.54], [5.01, 1.6, 34.49], [0.43, 3.11, 34.69], [2.69, 2.35, 33.22], [1.44, 9.12, 46.36], [1.47, 6.6, 45.13], [3.75, 8.27, 45.13], [6.11, 7.44, 44.09], [2.61, 7.44, 42.73], [0.27, 8.27, 41.57], [2.62, 9.97, 41.57], [4.95, 9.12, 40.36], [1.45, 9.12, 39.16], [1.4, 6.69, 37.93], [3.76, 8.2, 37.91], [6.06, 7.44, 36.67], [2.4, 7.33, 35.18], [7.06, 8.17, 34.09], [2.51, 9.87, 34.1], [5.03, 9.5, 32.9]], "largest_force_eV_per_A": 0.057}, "notes_on_the_results": {"warnings": ["The slab of RuIn₃ carries a field, by which its levels are put 0.13 eV lower at the interface than in its middle. The values are less sure for that.", "Alone, the slab of RuIn₃ has states deep in its gap, as a face that isn't fully reconstructed does. Its bare levels, the dipole and the work may therefore be far from a real surface's, and so may the line-up where the crystals hardly bond.", "The joined cell has rearranged, moving an atom of Pd in PdTe by 2.6 Å, and another search could end elsewhere."]}, "run_times": ["structure search with the learned potential PET-MAD and D3 (128 atoms): 346 s on 16 vCPUs (AMD EPYC).", "r²SCAN+rVV10 potentials and edges of a bulk crystal in our DFT code (16 atoms): 7 s on 16 vCPUs (AMD EPYC).", "HSE06 band edges of a bulk crystal in our DFT code (16 atoms): 5 s on 60 vCPUs (AMD EPYC).", "r²SCAN+rVV10 relaxation of a slab in our DFT code, 7 runs (48 to 128 atoms): 51 to 590 s each on 16 vCPUs (Intel Xeon).", "r²SCAN+rVV10 single point of a slab in our DFT code, 3 runs (128 atoms): 255 to 444 s each on 60 vCPUs (AMD EPYC, Intel Xeon).", "r²SCAN+rVV10 single point of a slab in our DFT code, 4 runs (48 to 80 atoms): 128 to 381 s each on 16 vCPUs (Intel Xeon)."]}